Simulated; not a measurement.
{"reaction": "CoCp2 + AlH3 → CoHCp + AlH2Cp", "what": "Exchange of ligands in the gas: Cp on Co changes places with H on the Al of AlH3.", "abbreviations": {"Cp": "cyclopentadienyl, C5H5"}, "about": "One reaction of two uncharged molecules in the gas. The first is a precursor for atomic layer or chemical vapour deposition, a fragment of one or the product of its earlier exchanges, and the other a co-reactant, etchant, by-product or radical that it may meet. Such reactions run where doses overlap, and are only analogues of those on a surface. The reaction was listed by rule, so the same pair may react faster in another way, and its molecules may never have been made. Each is taken as a monomer, though some, such as BH3 and many of Al's, dimerise. Formulas show which atoms are joined, and no multiple bonds.", "method": {"program": "PySCF 2.15.1, in Gaussian basis sets with density fitting. Elements beyond Kr have scalar-relativistic core potentials, and lighter ones no relativity.", "search": "The learned potential OrbMol-v2 searched each molecule's shapes, conformers and spins. It sought the path from random guesses with the bonds half made, and by drawing the free molecules together, and followed each saddle down on both sides. Isomers of one complex are taken to interconvert freely.", "structures": "The lowest few forms of each molecule and the lowest path's saddles were relaxed in ωB97X-D3(BJ), in def2-TZVP with def2-SVP on C and H. So were that path's intermediates, and the reactants' complex and the deepest one where the potential binds them by over 34 kJ/mol, in one whole spin. That functional also gave the harmonic vibrations (by finite differences), the dipoles, the Mayer bond orders and the Hirshfeld charges, whose free atoms are spherical, spin-restricted Hartree–Fock ones. A structure that is marked as repeated is ωB97X-V's instead, as are its vibrations.", "energies": "Single points on those structures in def2-TZVPD, with no counterpoise correction. ωB97M-V is the main method, and each molecule has the spin that is lowest in it. Open shells are unrestricted, and so is a singlet saddle, pair's complex or molecule with a partly filled d shell, where ωB97X-D3(BJ) finds that lower. Those states were tested for stability only in that functional, from which the others start. The d⁰ molecules of Cr, Ru and Os were tested too, unless a doubt says otherwise, but are taken as open shells only where all four functionals prefer that by 8 kJ/mol or more, since exact exchange favours it. Other singlet molecules are restricted and untested. r²SCAN has no exact exchange, and usually puts barriers too low. Spin–orbit coupling is left out, but for the levels of free O, OH and halogen atoms, which are from separate first-order PBE0 runs in our DFT code.", "thermal_terms": "Ideal gases at 1 bar, of rigid rotors with unscaled harmonic vibrations, each in one conformer. The entropy of modes under about 100 cm⁻¹ is damped by Grimme's formula. All the methods share these terms.", "rates": "Transition-state theory from the free reactants over each saddle, with Eckart's tunnelling. That is in series with their meeting, as hard spheres 5 Å across, and with the products' parting, by detailed balance with such a meeting (or for a single product, with its falling apart at kT/h). They're forward rates, in the limit of high pressure, with any complex in a steady state. An error of 10 kJ/mol changes one eightfold at 300 °C. The shared entropies' error can be tenfold too, and isn't in the spread."}, "known_errors": ["Against measurements on small molecules, ωB97M-V missed three of our five marks. Its reaction enthalpies are off by 7 kJ/mol on average (8%) in 27 cases with no transition metal, which passed, and by 20 (24%) in 14 with one, which missed. Its 16 rates of abstraction are off threefold on average, which passed. Its 12 other rates are off twentyfold, and their changes between like cases by 106%, which missed. The worst are its only two of transition metals: Ti(NMe2)4 with NH3 is ten million times too slow, for no known reason, and Fe(CO)4 with H2, which changes spin, 20,000 times too fast. Its 20 activation energies are off by 7 kJ/mol (42%), which missed. In that order CCSD(T), which lacks that Ti case, is off by 6%, 16%, elevenfold, eightfold and 21%. Four more cases have no calculated rate. Nearly all the rates are of silanes and germanes, and none is of Mo, W, Ru, Rh or Ir, nor of an exchange between centres, a silylation, an addition to an oxo or a transfer of O.", "In 47 random cases with a rate, most of them small, a separate search from other random starts gave one over ten times higher in 1 (2%), by 300,000 times, and over ten times lower in 2.", "DFT refines only the potential's lowest saddle for a stage, unless that fails. "], "molecules": {"CoCp2": {"spin": "doublet", "other_spins_over_it_kJ_mol": {"quartet": {"ωB97M-V": 6.2, "PW6B95-D3(BJ)": 14.9, "PBE0-D3(BJ)": 9.6, "r²SCAN-D4": 52.0}}, "reacting_bonds": ["Co–C 2.08 Å, order 0.49; summed over that group's 5 donor atoms, 2.18"], "charges_e": ["Co +0.12"], "dipole_D": 0.0, "symmetry_number": 10}, "AlH3": {"spin": "singlet", "reacting_bonds": ["Al–H 1.59 Å, order 0.95"], "charges_e": ["Al +0.49"], "dipole_D": 0.0, "symmetry_number": 6}, "CoHCp": {"spin": "quartet", "reacting_bonds": ["Co–H 1.57 Å, order 0.98"], "charges_e": ["Co +0.26"], "dipole_D": 1.93, "symmetry_number": 1}, "AlH2Cp": {"spin": "singlet", "reacting_bonds": ["Al–C 2.23 Å, order 0.35; summed over that group's 5 donor atoms, 1.88"], "charges_e": ["Al +0.40"], "dipole_D": 1.88, "symmetry_number": 1}}, "reaction_enthalpy_at_298_K_kJ_mol": {"ωB97M-V": 71.0, "PW6B95-D3(BJ)": 74.9, "PBE0-D3(BJ)": 64.1, "r²SCAN-D4": 114.7, "range": "50.6 kJ/mol, 62% of their mean size", "signs": "agree"}, "of_which_zero_point_kJ_mol": 2.5, "reaction_entropy_at_298_K_J_mol_K": 59.6, "ωB97M-V_reaction_free_energy_at_1_bar_kJ_mol": {"100 °C": 48.3, "200 °C": 41.7, "300 °C": 35.0, "400 °C": 28.3}, "paths": [{"whole_spin": "doublet", "tries": 192, "path": "The lowest found. A lower one may exist.", "stages": [{"saddle_between": "the reactants' complex and an intermediate with both the old and the new bonds, by descents on the potential, whose saddle is like this one", "imaginary_mode_cm-1": "304i", "enthalpy_over_the_free_reactants_at_298_K_kJ_mol": {"ωB97M-V": 27.4, "PW6B95-D3(BJ)": 20.0, "PBE0-D3(BJ)": 18.5, "r²SCAN-D4": 18.3, "range": "9.1 kJ/mol, 43% of their mean size", "signs": "agree"}, "of_which_zero_point_kJ_mol": 8.9, "entropy_at_298_K_J_mol_K": -146.5, "parting": ["Co–C 2.08 Å, order 0.45; summed over that group's 5 donor atoms, 1.47", "Al–H 1.61 Å, order 0.83"], "forming": ["Co–H 2.36 Å, order 0.13", "Al–C 2.27 Å, order 0.40; summed over that group's 5 donor atoms, 0.47"], "other_bonds_between_the_two": ["Co–Al 2.89 Å, order 0.15"], "charge_on_the_first_reactants_atoms_e": 0.26, "spin_on_them": 0.99, "structure_Å": "Co 0.00 0.00 0.00; C 0.89 0.90 -1.70; H 1.61 1.72 -1.64; C -0.54 1.07 -1.81; H -1.07 2.01 -1.81; C -1.12 -0.21 -1.78; H -2.18 -0.43 -1.79; C -0.04 -1.17 -1.68; H -0.17 -2.25 -1.64; C 1.19 -0.48 -1.71; H 2.19 -0.92 -1.64; C -1.19 -0.98 1.47; H -2.15 -1.38 1.16; C 0.08 -1.60 1.33; H 0.27 -2.56 0.84; C 1.06 -0.79 1.99; H 2.13 -0.98 2.01; C 0.40 0.28 2.60; H 0.87 1.08 3.16; C -1.01 0.20 2.29; H -1.80 0.64 2.91; Al -1.16 2.27 1.37; H -2.56 2.25 0.60; H -1.05 3.09 2.73; H 0.18 2.31 0.48"}, {"repeated": "So it was repeated in ωB97X-V, which gave any structure and vibrations here.", "no_saddle_in_DFT": "On the potential the free products can fall together into an intermediate with both the old and the new bonds with no barrier. ωB97X-V single points at 23 places on that approach, from +54 to -149 kJ/mol over those molecules in their lowest spins (with the zero of the first run), rise by 30 kJ/mol, so there may be a barrier of up to about that, but a search from their top found no saddle of this reaction."}], "lowest_complexes_found": [{"what": "an intermediate with both the old and the new bonds", "enthalpy_over_the_free_reactants_at_298_K_kJ_mol": {"ωB97M-V": -60.0, "PW6B95-D3(BJ)": -59.5, "PBE0-D3(BJ)": -72.3, "r²SCAN-D4": -74.5, "range": "15.0 kJ/mol, 23% of their mean size", "signs": "agree"}, "entropy_at_298_K_J_mol_K": -145.9, "parting": ["Co–C 2.14 Å, order 0.43; summed over that group's 5 donor atoms, 0.93", "Al–H 1.73 Å, order 0.47"], "forming": ["Co–H 1.54 Å, order 0.54", "Al–C 2.12 Å, order 0.54; summed over that group's 5 donor atoms, 0.80"], "other_bonds_between_the_two": ["Co–Al 2.57 Å, order 0.32"], "charge_on_the_first_reactants_atoms_e": 0.14, "spin_on_them": 1.01}, {"what": "the reactants' complex", "enthalpy_over_the_free_reactants_at_298_K_kJ_mol": {"ωB97M-V": -20.8, "PW6B95-D3(BJ)": -26.8, "PBE0-D3(BJ)": -23.3, "r²SCAN-D4": -23.4, "range": "6.0 kJ/mol, 25% of their mean size", "signs": "agree"}, "entropy_at_298_K_J_mol_K": -142.6, "parting": ["Co–C 2.09 Å, order 0.48; summed over that group's 5 donor atoms, 2.18", "Al–H 1.59 Å, order 0.95"], "forming": ["Co–H 3.48 Å, order 0.00", "Al–C 2.79 Å, order 0.11; summed over that group's 5 donor atoms, 0.22"], "charge_on_the_first_reactants_atoms_e": 0.22, "spin_on_them": 1.0}]}, {"whole_spin": "quartet", "tries": 88, "path": "The lowest found. A lower one may exist.", "stages": [{"no_barrier": "On the potential the free reactants can fall together into an intermediate with both the old and the new bonds with no barrier. ωB97X-D3(BJ) single points at 22 places on that approach, from +19 to -80 kJ/mol over those molecules in their lowest spins, show none over 4 kJ/mol, though one between two of them wouldn't show, and that functional and basis tend to bind more than ωB97M-V does."}, {"no_barrier": "On the potential the free products can fall together into an intermediate with both the old and the new bonds with no barrier. ωB97X-D3(BJ) single points at 22 places on that approach, from +7 to -174 kJ/mol over those molecules in their lowest spins, show none over 4 kJ/mol, though one between two of them wouldn't show, and that functional and basis tend to bind more than ωB97M-V does."}]}], "rates": {"whole_spin": "quartet", "no_saddle": "The methods enter only by the reaction's free energy, so their agreement says nothing of the rate's error.", "°C": [100, 200, 300, 400], "log10_rate_constant_cm3_per_molecule_and_s": {"ωB97M-V": [-16.3, -14.1, -12.6, -11.6], "PW6B95-D3(BJ)": [-16.8, -14.5, -13.0, -11.9], "PBE0-D3(BJ)": [-15.3, -13.3, -12.0, -11.1], "r²SCAN-D4": [-22.4, -18.9, -16.6, -15.0], "range": [7.1, 5.6, 4.6, 3.9]}, "ωB97M-V_log10_chance_per_collision": [-6.9, -4.8, -3.4, -2.4], "ωB97M-V_limited_at_300_°C_by": "the products' parting, so this is only a ceiling, and the need to line up can make the real rate far lower"}, "doubts": ["Some of these results are doubtful; see the notes after them."], "notes_on_the_results": {"doubts": ["A stage of the doublet path has no saddle in DFT, and its rate takes that stage to be no bottleneck.", "The rate is the quartet path's, which the reactants in their lowest spins can reach only by a change of spin. That crossing wasn't calculated, and can make it far slower.", "The doublet path, which the reactants enter with no crossing, gives a log10 rate constant of -16.2 at 300 °C in ωB97M-V, which is what would remain if they never crossed on the way in."]}, "run_times": ["search over shapes, conformers and spins, with the learned potential OrbMol-v2, 4 runs (4 to 21 atoms): 13 to 168 s each on 4 vCPUs (Intel Xeon).", "ωB97X-D3(BJ) relaxations and vibrations, and single points in four functionals, in PySCF, 2 runs (12 to 21 atoms): 1,419 to 5,357 s each on 8 vCPUs (AMD EPYC).", "ωB97X-D3(BJ) relaxations and vibrations, and single points in four functionals, in PySCF, 2 runs (4 to 13 atoms): 15 to 369 s each on 4 vCPUs (AMD EPYC, Intel Xeon).", "search for a reaction's path, with the learned potential OrbMol-v2, 3 runs (25 atoms): 423 to 1,276 s each on 16 vCPUs (AMD EPYC, Intel Xeon).", "ωB97X-D3(BJ) saddle search and vibrations, and single points in four functionals, in PySCF (25 atoms): 9,474 s on 8 vCPUs (AMD EPYC).", "ωB97X-D3(BJ) single points along a path, and a saddle search from its top, in PySCF (25 atoms): 16,232 s on 8 vCPUs (AMD EPYC).", "ωB97X-V single points along a path, and a saddle search from its top, in PySCF (25 atoms): 17,889 s on 32 vCPUs (Intel Xeon).", "ωB97X-D3(BJ) relaxation of a complex, its vibrations, and single points in four functionals, in PySCF, 2 runs (25 atoms): 7,920 to 8,530 s each on 8 vCPUs (AMD EPYC, Intel Xeon).", "ωB97X-D3(BJ) single points along a path, in PySCF, 2 runs (25 atoms): 3,490 to 4,390 s each on 8 vCPUs (AMD EPYC)."]}